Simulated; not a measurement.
{"formula": "Hf4AuSi4", "space_group": "C2/m", "property": "plasma frequency and Fermi velocity", "method": {"name": "r²SCAN", "program": "Our DFT code and BoltzTraP2 26.3.1", "known_error": "In our tests on 28 metals, its plasma frequencies missed the measured ones by 13% in the median and were mostly too high, most of all in the magnets Fe and FeSn, at 1.7 and 2.6 times the measured."}, "notes": ["BoltzTraP2 interpolated the bands from 1009 irreducible k-points. The sums over the Fermi surface are at 300 K, without spin–orbit coupling. The plasma frequency is Drude's, unscreened. All electrons are taken to have one mean free path λ, which isn't calculated. Correlations that make electrons heavier are left out."], "values": {"plasma_frequency_eV": 3.19, "rms_fermi_velocity_1e5_m_per_s": 4.29, "resistivity_times_mean_free_path_1e-16_ohm_m2": 22.8, "lowest_plasma_frequency_eV": 3.03, "highest_plasma_frequency_eV": 3.4, "resistivity_times_mean_free_path_along_best_axis_1e-16_ohm_m2": 20.9, "resistivity_times_mean_free_path_along_worst_axis_1e-16_ohm_m2": 25.0}, "structure": {"cell": {"a": 9.756, "b": 3.799, "c": 8.813, "beta": 110.73}, "sites": [["Hf", "4i", 0.1072, 0, 0.3836], ["Hf", "4i", 0.2463, 0, 0.8376], ["Au", "2a", 0, 0, 0], ["Si", "4i", 0.3833, 0, 0.3887], ["Si", "4i", 0.4579, 0, 0.1606]], "relaxed_in": "r²SCAN", "starting_structure": "a guess, made by putting other elements into another crystal's structure, and relaxing or resizing it with learned potentials"}, "ground_state": {"method": "r²SCAN", "program": "our DFT code", "energy_above_hull_meV_per_atom": 12, "magnetic_order": "none"}, "repeats": [{"of": "a sum over the Fermi surface", "report": ["Fermi surface at 300 K, on the structure that our DFT code relaxed, by BoltzTraP2 on VASP's bands in r²SCAN without spin–orbit coupling.", "The plasma frequency is 3.40 eV at 3° from [10−1], 3.13 along b and 3.03 at 9° from [101], with a root mean square of 3.19. The root-mean-square velocity is 4.30 × 10⁵ m/s. On its own k-mesh and at 300 K, this sum has 0.36 states per eV and atom at the Fermi level.", "With one mean free path for all electrons, the resistivity times that path is 21.0 × 10⁻¹⁶ Ω m² at 5° from [10−1], 22.9 along b and 25.0 at 12° from [101], with a harmonic mean of 22.8.", "Each run chooses its own uniform k-mesh, which here has 3,888 points, so part of any difference from another run may be the mesh's."], "run_times": {"this_calculation": ["BoltzTraP2, band interpolation and Boltzmann transport, 3 runs (9 atoms, 4 bands): from 3 s (134 irreducible k-points) to 6 s (1,009 irreducible k-points) on 4 vCPUs (AMD EPYC), summing to 12 s."]}}], "notes_on_the_results": {"notes": ["The plasma frequency is 3.40 eV at 3° from [10−1], 3.13 along b and 3.03 at 9° from [101], with a root mean square of 3.19. On their own k-mesh, these sums have 0.36 states per eV and atom at the Fermi level.", "The resistivity times λ is 20.9 × 10⁻¹⁶ Ω m² at 4° from [10−1], 22.8 along b and 25.0 at 11° from [101], with a harmonic mean of 22.8."]}, "run_times": {"this_property": ["Our DFT code, r²SCAN single point with band energies, 5 runs (9 atoms, 288 k-points): from 12 s (bands at 134 k-points) to 22 s (bands at 1,009 k-points) on 16 vCPUs, summing to 93 s.", "BoltzTraP2, band interpolation and Boltzmann transport, 3 runs (9 atoms, 4 bands): from 3 s (134 irreducible k-points) to 6 s (1,009 irreducible k-points) on 4 vCPUs (AMD EPYC), summing to 12 s.", "Together these used 26 vCPU-minutes."]}}